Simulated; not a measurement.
{"formula": "SrRhH5", "space_group": "Pbcm", "property": "elastic stiffness", "method": {"name": "r²SCAN, from the stresses under strains of about 1% with the atoms relaxed, at 0 K", "program": "dft", "known_error": "In our tests of r²SCAN on semiconductors and insulators without moments, the bulk modulus was typically 6% from the measured one (167 crystals), and the shear modulus 4%, mostly too high (57)."}, "notes": ["The constants are the independent ones, in Voigt's notation, with x along a and y in the plane of a and b.", "The first three moduli are a polycrystal's, as Hill's means of Reuss's and Voigt's bounds, and they give the sound speeds and the Debye temperature. The hydrostatic bulk modulus is a single crystal's, in the limit of zero pressure. The minimum conductivity is Cahill's estimate of what vibrations alone would carry in the same solid fully disordered, at high temperature, and isn't the crystal's.", "An elastically stable crystal can still have unstable vibrations.", "The remaining notes are on the crystal's structure and ground state.", "The gap in r²SCAN is typically 20 to 30% too narrow, by our tests."], "structure": {"cell": {"a": 4.969, "b": 12.065, "c": 4.709}, "sites": [["Sr", "4d", 0.2351, 0.1164, 0.25], ["Rh", "4d", 0.2504, 0.8406, 0.25], ["H", "4c", 0.8901, 0.25, 0], ["H", "4d", 0.0471, 0.3996, 0.25], ["H", "4d", 0.4313, 0.3036, 0.25], ["H", "8e", 0.3219, 0.5716, 0.5085]], "relaxed_in": "r²SCAN", "starting_structure": "a guess, made by putting other elements into another crystal's structure, and relaxing or resizing it with learned potentials"}, "values": {"bulk_modulus_GPa": 55.0, "shear_modulus_GPa": 31.5, "young_modulus_GPa": 79.3, "poisson_ratio": 0.26, "elastically_stable": true, "elastic_constants_GPa": {"C11": 104, "C12": 29.1, "C13": 32.0, "C22": 105, "C23": 31.2, "C33": 102, "C44": 33.4, "C55": 28.8, "C66": 24.5}, "density_g_per_cm3": 4.6, "hydrostatic_bulk_modulus_GPa": 55.0, "bulk_modulus_bounds_GPa": [55.0, 55.0], "shear_modulus_bounds_GPa": [31.1, 31.9], "universal_anisotropy_index": 0.12, "bulk_over_shear_modulus": 1.75, "young_moduli_along_x_y_z_GPa": [89.7, 91.1, 86.7], "linear_compressibilities_along_x_y_z_per_TPa": [6.07, 6.06, 6.06], "longitudinal_sound_speed_km_per_s": 4.59, "transverse_sound_speed_km_per_s": 2.62, "mean_sound_speed_km_per_s": 2.91, "debye_temperature_K": 401, "minimum_lattice_thermal_conductivity_W_per_m_K": 1.2}, "ground_state": {"method": "r²SCAN", "program": "dft", "energy_above_hull_meV_per_atom": 0, "magnetic_order": "none"}, "run_times": {"this_property": ["r²SCAN relaxation in a fixed cell for the elastic constants, 7 runs (28 atoms, 72 k-points): from 7 s (3 steps) to 23 s (5 steps) on 16 vCPUs, summing to 1.8 min."]}}